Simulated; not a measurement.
{"material": "R-3m Sb(01-15) on Cc Cu₂SiSe₃(010)", "family": "metals on semiconductors and insulators", "design": {"substrate": "Cu2SiSe3", "film": "Sb", "fit": 1}, "method": "One abrupt interface between two stoichiometric slabs in vacuum, at 0 K, with the film strained to the substrate. Indices are on the axes of each space group's standard setting. Each crystal was relaxed beforehand in r²SCAN+rVV10 in VASP. The learned potential PET-MAD ranked its faces and endings, and with D3 chose the arrangement, and but for magnetic metals and some other magnets set the film's thinning and inner displacements and each slab's far face, which DFT holds as they are. r²SCAN+rVV10 in our DFT code (PAW, 480 eV, dipole correction) relaxed up to 6 Å on each side of the interface, and the same atoms of each slab alone, for up to three pairs of endings. The values are those of the pair with the highest work of separation less the cost of its two cuts, which is the potential's less what the bare slabs gain in DFT. Band edges are those of the unstrained bulk crystals in HSE06, plus any spin–orbit shift from r²SCAN in VASP, lined up by the atoms' potentials in each slab's middle, and followed to the interface along any field there.", "check_against_measurements": {"summary": "The barriers were compared with published measurements on 249 pairs, whatever face was measured and with a pair's two barriers related by its measured gap, and were 0.45 eV off for electrons and 0.53 for holes (root mean square), with the largest misses on wide gaps. Their differences between two substrates under one metal beat predicting none, though for electrons only narrowly without the gaps of over 5 eV, but those between two metals on one substrate didn't: they were 0.44 eV off against 0.38, though 70% of those measured at 0.2 eV or more had the right sign. The works were compared with those of 62 pairs, mostly from liquid drops on ceramics or glass and then raised by 28% (the median by which the solid metals' calculated surface energies exceed their liquids' measured surface tensions), and were 0.76 J/m² too high on average, most of all on nitrides, SiC and diamond, and their differences were worse than predicting none (1.04 against 0.54 J/m²). The dipole is unchecked. Where two metals' barriers were calculated to differ by 0.65 eV or more, the measured difference was typically a third of that, so a ranking of metals is the calculation's, and may not hold in real contacts. The 25 electron barriers that were calculated at 0.6 eV or less, with 1.5 eV or more for holes, were 0.5 eV too low on average. About a fifth of the library was added after this comparison: most of its magnets, ordered alloys and semimetals, every crystal of over 24 atoms, and those with Pr, Nd or a noble gas. Eleven electron barriers with those metals, seven of them Cr's, were then 0.77 eV off, or 0.43 without Cr on BN, which was 2.2 eV too low. Three more were stopped unfinished.", "properties": {"electron barrier": {"bar": "missed, with an error in a change of substrate of 0.63 eV, against a bar of 0.40 and 1.31 for predicting no change", "least_change_taken_as_resolved": "0.65 eV"}, "hole barrier": {"bar": "missed, with an error in a change of substrate of 0.80 eV, against a bar of 0.40 and 1.71 for predicting no change", "least_change_taken_as_resolved": "0.8 eV"}}, "failed": {"a barrier's change between two metals on one substrate": "an error of 0.44 eV, against a bar of 0.40 and 0.38 for predicting no change", "work of separation": "an error in a change of 1.04 J/m², against a bar of 0.45 and 0.54 for predicting no change"}}, "known_limit": "Against measurements of liquid metals on crystals with a gap, this method's works of separation did worse than predicting no change. They are those of ideal, clean faces, and can be many times the measured ones, above all on diamond, SiC and nitrides. Our DFT code often warns that a k-mesh, which is shifted off Γ, lacks the crystal's symmetry. For 107 bulk crystals with that warning, the HSE06 gaps were within 0.1 eV of VASP's. Its effect on the slabs is untested.", "warnings": ["Nothing tests how far the two crystals would react in time, or whether this interface could be grown. Other faces, endings or oxygen contents can give very different values."], "caution": "Some of these results are doubtful; see the notes after them.", "substrate": {"formula": "Cu2SiSe3", "space_group": "Cc", "lattice_lengths_A": [6.653, 11.686, 6.659], "face": "(010)", "cells_in_the_ending": 1, "outer_planes_before_relaxing": "CuSiSe₂, Cu₂Se₂ at 2.0 Å", "on_the_relaxed_bare_face": "each element's outermost atom lies at a depth of 0.0 Å for Se, 0.9 Å for Si and 1.0 Å for Cu", "hse06_gap_eV": 1.41, "r2scan_rvv10_gap_without_spin_orbit_coupling_eV": 0.71, "spin_orbit_coupling_included": true, "bare_ionisation_energy_eV": 5.54, "bare_electron_affinity_eV": 4.13}, "film": {"formula": "Sb", "space_group": "R-3m", "lattice_lengths_A": [4.33, 4.33, 11.337], "face": "(01-15)", "cells_in_the_ending": 1, "outer_planes_before_relaxing": "Sb, Sb at 0.7 Å, Sb at 1.9 Å, Sb at 2.6 Å", "note": "The lattice lengths are the unstrained crystal's, and the bare levels the strained film's.", "bare_work_function_eV": 4.15}, "fit": "4 cells of Sb(01-15) on 3 of Cu₂SiSe₃(010), with [1-321] along [101], in 126.1 Å² and 192 atoms; the film is strained by +4.0% and −4.2% in the plane and −0.5% along its normal", "values": {"electron_barrier_eV": 0.77, "hole_barrier_eV": 0.64, "work_of_separation_J_per_m2": 0.3, "shortest_distance_across_A": 2.68, "interface_dipole_eV": -0.75}, "standard_errors": {}, "definitions": {"electron_barrier_eV": "The substrate's conduction edge less the Fermi level.", "hole_barrier_eV": "The Fermi level less the substrate's valence edge.", "work_of_separation_J_per_m2": "The energy to part the interface into two relaxed slabs, with the film still strained.", "shortest_distance_across_A": "The shortest distance between an atom of the substrate and one of the film.", "interface_dipole_eV": "How far joining raises the film's levels against the substrate's, from where a common vacuum level puts them."}, "search": ["the learned potential PET-MAD, with D3's dispersion, relaxed 32 placings, and has a work of separation of 0.32 J/m² for this one", "Cu₂SiSe₃ ends, before relaxing and in one cell of its face, in CuSiSe₂, Cu₂Se₂ at 2.0 Å", "Sb ends, before relaxing and in one cell of its face, in Sb, Sb at 0.7 Å, Sb at 1.9 Å, Sb at 2.6 Å"], "other_endings": [], "bonding": "shortest distance across 2.68 Å (Sb–Si, the film's atom first); contacts within 1.17 times their covalent radii and 0.7 Å of both atoms' shortest: Sb–Si 1.6 per nm² at 2.68–2.78 Å, Sb–Se 0.8 per nm² at 2.88 Å, Sb–Cu 0.8 per nm² at 3.00 Å", "structure": {"cell_A": [[-4.545, 6.317, 0.0], [-15.414, -6.317, 0.0], [0.0, 0.0, 48.0]], "symbols": "Se Se Si Cu Se Cu Cu Se Cu Si Se Se Se Se Si Cu Se Cu Cu Se Cu Si Se Se Se Se Si Cu Se Cu Cu Se Cu Si Se Se Se Se Si Cu Se Cu Cu Se Cu Si Se Se Se Se Si Cu Se Cu Cu Se Cu Si Se Se Se Se Si Cu Se Cu Cu Se Cu Si Se Se Se Se Si Cu Se Cu Cu Se Cu Si Se Se Se Se Si Cu Se Cu Cu Se Cu Si Se Se Se Se Si Cu Se Cu Cu Se Cu Si Se Se Se Se Si Cu Se Cu Cu Se Cu Si Se Se Se Se Si Cu Se Cu Cu Se Cu Si Se Se Se Se Si Cu Se Cu Cu Se Cu Si Se Se Sb Sb Sb Sb Sb Sb Sb Sb Sb Sb Sb Sb Sb Sb Sb Sb Sb Sb Sb Sb Sb Sb Sb Sb Sb Sb Sb Sb Sb Sb Sb Sb Sb Sb Sb Sb Sb Sb Sb Sb Sb Sb Sb Sb Sb Sb Sb Sb", "substrate_atoms": 144, "positions_from_the_learned_potential_A": [[-4.29, -0.91, 6.83], [-6.58, 2.44, 6.99], [-8.46, 3.4, 7.68], [-6.09, 0.26, 7.83], [-9.91, 2.3, 8.98], [-3.4, -0.16, 8.93], [-12.2, 3.07, 9.08], [-5.58, 5.5, 9.2], [-8.94, 3.16, 10.99], [-6.55, -0.16, 11.02], [-4.37, -0.76, 11.04], [-6.65, 2.24, 11.1], [-5.6, 5.4, 12.94], [-9.96, 2.39, 13.01], [-12.13, 3.01, 13.01], [-3.33, -0.0, 13.04], [-6.61, 2.36, 14.85], [-6.6, -0.02, 14.89], [-8.87, 3.14, 15.0], [-4.34, -0.8, 15.04], [-12.25, 3.16, 16.85], [-3.2, -0.15, 16.87], [-5.58, 5.54, 16.88], [-9.98, 2.25, 16.94], [-4.38, -0.91, 18.79], [-6.63, 2.39, 18.85], [-8.8, 3.01, 18.86], [-6.65, -0.0, 18.88], [-9.94, 2.36, 20.69], [-3.27, -0.02, 20.73], [-12.2, 3.14, 20.84], [-5.56, 5.52, 20.88], [-8.93, 3.16, 22.69], [-6.53, -0.15, 22.72], [-4.36, -0.77, 22.72], [-6.65, 2.25, 22.79], [-5.59, 5.39, 24.63], [-10.01, 2.35, 24.65], [-12.17, 3.02, 24.72], [-3.36, -0.04, 24.8], [-6.59, 2.42, 26.57], [-6.74, -0.0, 26.68], [-8.82, 3.2, 26.52], [-4.46, -0.76, 26.79], [-7.43, -2.88, 28.07], [-2.86, 0.58, 27.62], [-1.08, -0.34, 28.63], [-9.93, 2.31, 28.42], [-17.59, -0.91, 6.83], [-15.35, -3.88, 6.99], [-17.22, -2.92, 7.68], [-14.85, -6.05, 7.83], [-3.25, 2.3, 8.98], [-16.7, -0.16, 8.93], [-5.55, 3.07, 9.08], [-14.34, -0.82, 9.2], [-2.29, 3.16, 10.99], [-4.44, 6.16, 11.02], [-17.68, -0.76, 11.04], [-15.41, -4.07, 11.1], [-14.36, -0.91, 12.94], [-3.3, 2.39, 13.01], [-5.47, 3.01, 13.01], [-16.63, -0.0, 13.04], [-15.37, -3.96, 14.85], [-19.9, -0.02, 14.89], [-17.63, -3.18, 15.0], [-17.65, -0.8, 15.04], [-5.6, 3.16, 16.85], [-16.51, -0.15, 16.87], [-14.34, -0.77, 16.88], [-3.33, 2.25, 16.94], [-17.69, -0.91, 18.79], [-15.39, -3.93, 18.85], [-17.56, -3.31, 18.86], [-4.54, 6.31, 18.88], [-3.29, 2.36, 20.69], [-16.58, -0.02, 20.73], [-5.54, 3.14, 20.84], [-14.32, -0.8, 20.88], [-2.27, 3.16, 22.69], [-19.83, -0.15, 22.72], [-17.66, -0.77, 22.72], [-15.41, -4.07, 22.79], [-14.36, -0.92, 24.6], [-3.33, 2.37, 24.62], [-5.49, 3.01, 24.7], [-16.68, -0.03, 24.77], [-15.3, -4.12, 26.48], [-19.74, -0.25, 26.61], [-2.23, 2.77, 26.73], [-17.54, -1.06, 26.73], [-5.33, 3.69, 28.16], [-16.38, -0.24, 28.51], [-14.22, -0.97, 28.41], [-3.42, 2.42, 28.79], [-10.94, -0.91, 6.83], [-13.24, 2.44, 6.99], [-10.57, -2.92, 7.68], [-12.74, 0.26, 7.83], [-12.01, -4.02, 8.98], [-10.05, -0.16, 8.93], [-14.31, -3.24, 9.08], [-7.69, -0.82, 9.2], [-11.05, -3.16, 10.99], [-13.2, -0.16, 11.02], [-11.03, -0.76, 11.04], [-13.3, 2.24, 11.1], [-7.71, -0.91, 12.94], [-12.06, -3.93, 13.01], [-14.24, -3.31, 13.01], [-9.98, -0.0, 13.04], [-13.27, 2.36, 14.85], [-13.25, -0.02, 14.89], [-10.98, -3.18, 15.0], [-10.99, -0.8, 15.04], [-14.36, -3.16, 16.85], [-9.85, -0.15, 16.87], [-7.68, -0.77, 16.88], [-12.09, -4.07, 16.94], [-11.03, -0.91, 18.79], [-13.28, 2.39, 18.85], [-10.91, -3.31, 18.86], [-13.31, -0.0, 18.88], [-12.05, -3.96, 20.69], [-9.92, -0.02, 20.73], [-14.31, -3.18, 20.84], [-7.67, -0.8, 20.88], [-11.03, -3.16, 22.69], [-13.18, -0.15, 22.72], [-11.01, -0.77, 22.72], [-13.31, 2.25, 22.79], [-7.73, -0.9, 24.64], [-12.05, -3.96, 24.7], [-14.21, -3.32, 24.68], [-10.05, -0.04, 24.78], [-13.36, 2.35, 26.51], [-13.13, -0.03, 26.49], [-11.21, -3.31, 26.86], [-10.95, -0.92, 26.8], [-13.71, -3.26, 27.98], [-9.9, -0.02, 28.62], [-7.71, -0.66, 28.77], [-11.86, -4.31, 28.93], [-8.87, 1.58, 41.17], [-11.49, 2.49, 40.47], [-9.75, -2.14, 39.35], [-8.5, 0.35, 38.6], [-11.26, 1.92, 37.59], [-5.47, -1.89, 36.81], [-8.28, -0.53, 35.41], [-10.88, 0.47, 34.8], [-9.85, 3.57, 33.83], [-7.87, -1.88, 32.88], [-10.72, -0.32, 31.15], [-9.42, 2.26, 31.23], [-12.72, -0.0, 41.17], [-15.34, 0.91, 40.47], [-13.6, -3.72, 39.35], [-12.35, -1.23, 38.6], [-15.11, 0.34, 37.59], [-9.33, -3.47, 36.81], [-12.08, -2.08, 35.35], [-14.71, -1.21, 34.54], [-13.56, 1.9, 33.6], [-11.61, -3.45, 32.83], [-14.4, -1.8, 31.7], [-13.37, 0.82, 30.92], [-16.58, -1.58, 41.17], [-19.2, -0.67, 40.47], [-2.04, 1.02, 39.35], [-16.2, -2.81, 38.6], [-18.97, -1.24, 37.59], [-13.18, -5.05, 36.81], [-15.94, -3.72, 35.31], [-3.15, 3.58, 34.65], [-17.46, 0.42, 33.58], [-15.54, -5.06, 32.78], [-2.96, 2.75, 31.87], [-17.09, -1.07, 31.03], [-5.02, 3.16, 41.17], [-7.64, 4.07, 40.47], [-5.89, -0.56, 39.35], [-4.64, 1.93, 38.6], [-7.41, 3.5, 37.59], [-1.62, -0.31, 36.81], [-4.39, 1.06, 35.38], [-7.02, 1.94, 34.59], [-5.93, 5.09, 33.61], [-4.0, -0.33, 32.87], [-6.82, 1.17, 31.79], [-5.58, 3.66, 31.1]], "relaxed_positions_A": [[-4.29, -0.91, 6.83], [-6.58, 2.44, 6.99], [-8.46, 3.4, 7.68], [-6.09, 0.26, 7.83], [-9.91, 2.3, 8.98], [-3.4, -0.16, 8.93], [-12.2, 3.07, 9.08], [-5.58, 5.5, 9.2], [-8.94, 3.16, 10.99], [-6.55, -0.16, 11.02], [-4.37, -0.76, 11.04], [-6.65, 2.24, 11.1], [-5.6, 5.4, 12.94], [-9.96, 2.39, 13.01], [-12.13, 3.01, 13.01], [-3.33, -0.0, 13.04], [-6.61, 2.36, 14.85], [-6.6, -0.02, 14.89], [-8.87, 3.14, 15.0], [-4.34, -0.8, 15.04], [-12.25, 3.16, 16.85], [-3.2, -0.15, 16.87], [-5.58, 5.54, 16.88], [-9.98, 2.25, 16.94], [-4.38, -0.91, 18.79], [-6.63, 2.39, 18.85], [-8.8, 3.01, 18.86], [-6.65, -0.0, 18.88], [-9.94, 2.36, 20.69], [-3.27, -0.02, 20.73], [-12.2, 3.14, 20.84], [-5.56, 5.52, 20.88], [-8.93, 3.16, 22.69], [-6.53, -0.15, 22.72], [-4.36, -0.77, 22.72], [-6.65, 2.25, 22.79], [-5.59, 5.39, 24.64], [-9.99, 2.35, 24.65], [-12.16, 3.01, 24.72], [-3.33, -0.03, 24.79], [-6.58, 2.4, 26.57], [-6.72, -0.01, 26.7], [-8.79, 3.2, 26.5], [-4.43, -0.76, 26.77], [-7.43, -2.85, 28.07], [-2.85, 0.58, 27.65], [-1.05, -0.34, 28.63], [-9.94, 2.32, 28.38], [-17.59, -0.91, 6.83], [-15.35, -3.88, 6.99], [-17.22, -2.92, 7.68], [-14.85, -6.05, 7.83], [-3.25, 2.3, 8.98], [-16.7, -0.16, 8.93], [-5.55, 3.07, 9.08], [-14.34, -0.82, 9.2], [-2.29, 3.16, 10.99], [-4.44, 6.16, 11.02], [-17.68, -0.76, 11.04], [-15.41, -4.07, 11.1], [-14.36, -0.91, 12.94], [-3.3, 2.39, 13.01], [-5.47, 3.01, 13.01], [-16.63, -0.0, 13.04], [-15.37, -3.96, 14.85], [-19.9, -0.02, 14.89], [-17.63, -3.18, 15.0], [-17.65, -0.8, 15.04], [-5.6, 3.16, 16.85], [-16.51, -0.15, 16.87], [-14.34, -0.77, 16.88], [-3.33, 2.25, 16.94], [-17.69, -0.91, 18.79], [-15.39, -3.93, 18.85], [-17.56, -3.31, 18.86], [-4.54, 6.31, 18.88], [-3.29, 2.36, 20.69], [-16.58, -0.02, 20.73], [-5.54, 3.14, 20.84], [-14.32, -0.8, 20.88], [-2.27, 3.16, 22.69], [-19.83, -0.15, 22.72], [-17.66, -0.77, 22.72], [-15.41, -4.07, 22.79], [-14.35, -0.92, 24.62], [-3.31, 2.37, 24.64], [-5.48, 3.0, 24.69], [-16.64, -0.02, 24.75], [-15.3, -4.12, 26.48], [-19.73, -0.24, 26.61], [-2.21, 2.81, 26.77], [-17.52, -1.04, 26.71], [-5.34, 3.68, 28.16], [-16.38, -0.22, 28.52], [-14.21, -0.94, 28.43], [-3.41, 2.44, 28.79], [-10.94, -0.91, 6.83], [-13.24, 2.44, 6.99], [-10.57, -2.92, 7.68], [-12.74, 0.26, 7.83], [-12.01, -4.02, 8.98], [-10.05, -0.16, 8.93], [-14.31, -3.24, 9.08], [-7.69, -0.82, 9.2], [-11.05, -3.16, 10.99], [-13.2, -0.16, 11.02], [-11.03, -0.76, 11.04], [-13.3, 2.24, 11.1], [-7.71, -0.91, 12.94], [-12.06, -3.93, 13.01], [-14.24, -3.31, 13.01], [-9.98, -0.0, 13.04], [-13.27, 2.36, 14.85], [-13.25, -0.02, 14.89], [-10.98, -3.18, 15.0], [-10.99, -0.8, 15.04], [-14.36, -3.16, 16.85], [-9.85, -0.15, 16.87], [-7.68, -0.77, 16.88], [-12.09, -4.07, 16.94], [-11.03, -0.91, 18.79], [-13.28, 2.39, 18.85], [-10.91, -3.31, 18.86], [-13.31, -0.0, 18.88], [-12.05, -3.96, 20.69], [-9.92, -0.02, 20.73], [-14.31, -3.18, 20.84], [-7.67, -0.8, 20.88], [-11.03, -3.16, 22.69], [-13.18, -0.15, 22.72], [-11.01, -0.77, 22.72], [-13.31, 2.25, 22.79], [-7.71, -0.9, 24.65], [-12.05, -3.95, 24.71], [-14.21, -3.32, 24.67], [-10.01, -0.05, 24.78], [-13.36, 2.35, 26.52], [-13.11, -0.01, 26.51], [-11.18, -3.3, 26.88], [-10.94, -0.93, 26.79], [-13.74, -3.23, 28.01], [-9.9, 0.01, 28.6], [-7.7, -0.65, 28.78], [-11.88, -4.28, 28.93], [-8.92, 1.58, 41.23], [-11.54, 2.49, 40.53], [-9.8, -2.14, 39.41], [-8.55, 0.35, 38.66], [-11.31, 1.92, 37.65], [-5.52, -1.89, 36.87], [-8.31, -0.53, 35.45], [-10.9, 0.46, 34.82], [-9.85, 3.51, 33.92], [-7.85, -1.93, 32.96], [-10.67, -0.2, 31.16], [-9.39, 2.4, 31.2], [-12.77, -0.0, 41.23], [-15.39, 0.91, 40.53], [-13.65, -3.72, 39.41], [-12.4, -1.23, 38.66], [-15.16, 0.34, 37.65], [-9.38, -3.47, 36.87], [-12.11, -2.08, 35.38], [-14.75, -1.21, 34.58], [-13.58, 1.9, 33.67], [-11.61, -3.46, 32.87], [-14.4, -1.72, 31.72], [-13.34, 0.86, 30.94], [-16.63, -1.58, 41.23], [-19.25, -0.67, 40.53], [-2.09, 1.02, 39.41], [-16.25, -2.81, 38.66], [-19.02, -1.24, 37.65], [-13.23, -5.05, 36.87], [-15.95, -3.73, 35.31], [-3.17, 3.56, 34.71], [-17.47, 0.44, 33.65], [-15.54, -5.1, 32.79], [-2.95, 2.82, 31.89], [-17.1, -1.02, 31.08], [-5.07, 3.16, 41.23], [-7.69, 4.07, 40.53], [-5.94, -0.56, 39.41], [-4.69, 1.93, 38.66], [-7.46, 3.5, 37.65], [-1.67, -0.31, 36.87], [-4.4, 1.04, 35.39], [-7.03, 1.92, 34.63], [-5.92, 5.1, 33.67], [-4.0, -0.42, 32.92], [-6.83, 1.2, 31.82], [-5.58, 3.67, 31.15]], "largest_force_eV_per_A": 0.016}, "notes_on_the_results": {"warnings": ["Sb has few states at its Fermi level, which its faces, strain or doping can therefore move, and it's calculated without spin–orbit coupling.", "The joined cell has rearranged, moving an atom of Si in Cu₂SiSe₃ by 1.2 Å, and another search could end elsewhere."]}, "run_times": ["structure search with the learned potential PET-MAD and D3 (192 atoms): 520 s on 16 vCPUs (AMD EPYC).", "r²SCAN+rVV10 potentials and edges of a bulk crystal in our DFT code (12 atoms): 14 s on 16 vCPUs (AMD EPYC).", "HSE06 band edges of a bulk crystal in our DFT code (12 atoms): 31 s on 16 vCPUs (AMD EPYC).", "r²SCAN+rVV10 relaxation of a slab in our DFT code, 3 runs (48 to 192 atoms): 88 to 1,131 s each on 16 vCPUs (Intel Xeon).", "r²SCAN+rVV10 single point of a slab in our DFT code, 2 runs (144 to 192 atoms): 659 to 880 s each on 60 vCPUs (Intel Xeon).", "r²SCAN+rVV10 single point of a slab in our DFT code (48 atoms): 115 s on 16 vCPUs (Intel Xeon)."]}